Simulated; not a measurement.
{"material": "amorphous Mg₅₅Si₃₇Ta₈ oxynitride with 8% N", "family": "silicate, aluminate and oxynitride glasses", "design": {"Al": 0, "Mg": 55, "Sr": 0, "La": 0, "Y": 0, "Sc": 0, "Ta": 8, "Ti": 0, "nitrogen": 8}, "nominal_atomic_percent": {"Mg": 22.61, "Si": 15.21, "Ta": 3.29, "O": 54.18, "N": 4.71}, "method": "One small cell of this glass, which a learned potential quenched from the melt. r²SCAN in the DFT code relaxed the atoms without spin, in a cell whose volume the potential had set, and HSE06 was run on the result. A gap lies between a cell's highest filled and lowest empty levels at Γ, so tail and defect states count. The formation energy is from the elements' crystals and O₂ and N₂ molecules, with no correction. The quench is many orders of magnitude faster than any real melt's, and the glass has no hydrogen or pores, so a deposited film may be denser or lighter. This composition may crystallise, unmix or lose nitrogen when it is really melted.", "check_against_measurements": "None of these values has been checked against measurements.", "atoms_in_the_cell": {"Mg": 18, "N": 4, "O": 43, "Si": 13, "Ta": 2}, "shows_crystalline_order": false, "formation_energy_ev_per_atom": -2.744, "r2scan_gap_ev": 3.647, "hse06_gap_ev": 4.598, "relaxation": {"converged": true, "steps": 9, "energy_change_ev": -0.122, "largest_force_left_ev_per_angstrom": 0.057}, "structure_from_the_learned_potential": {"cubic_cell_side_angstrom": 9.958, "positions_angstrom": {"Mg": [[3.617, 9.355, 2.051], [7.507, 9.357, 6.453], [5.199, 2.809, 2.855], [2.288, 8.568, 7.967], [2.474, 4.184, 4.249], [1.844, 9.767, 4.807], [7.332, 7.442, 2.918], [8.175, 9.401, 9.935], [5.532, 0.98, 0.278], [8.222, 3.141, 7.341], [0.408, 3.137, 9.753], [3.936, 7.884, 5.932], [8.044, 4.769, 2.243], [7.755, 2.188, 4.577], [1.03, 2.087, 2.636], [5.453, 3.956, 8.742], [0.788, 7.19, 4.805], [2.463, 5.157, 7.634]], "N": [[9.051, 1.248, 3.135], [1.215, 0.016, 8.978], [2.336, 3.994, 1.869], [7.435, 9.129, 4.229]], "O": [[6.753, 7.358, 7.752], [7.178, 3.066, 2.738], [5.414, 8.121, 2.389], [1.996, 8.218, 6.012], [5.486, 9.62, 6.049], [8.536, 5.988, 3.795], [8.35, 3.846, 5.456], [7.589, 1.266, 0.699], [1.649, 5.888, 3.604], [0.236, 8.9, 4.025], [6.404, 5.841, 2.005], [9.465, 2.129, 8.409], [4.767, 2.995, 0.898], [7.317, 4.73, 8.275], [3.73, 9.152, 4.117], [3.703, 9.925, 0.142], [8.846, 9.549, 7.861], [1.869, 0.511, 1.779], [5.291, 6.83, 9.873], [0.577, 4.694, 8.754], [9.326, 3.281, 1.443], [0.898, 6.232, 1.034], [3.522, 6.482, 1.795], [8.545, 8.69, 1.866], [8.952, 6.738, 9.146], [5.68, 1.737, 4.574], [6.381, 5.674, 5.238], [7.36, 1.533, 6.458], [6.282, 9.231, 9.412], [0.823, 1.107, 6.463], [1.967, 2.008, 4.369], [1.942, 3.765, 6.23], [3.886, 5.862, 6.128], [5.287, 3.658, 6.592], [2.271, 2.293, 9.863], [4.427, 4.174, 4.138], [1.697, 6.855, 8.503], [8.662, 6.246, 6.477], [3.395, 1.478, 6.502], [5.15, 0.76, 2.348], [3.556, 4.431, 9.153], [4.224, 8.19, 7.867], [5.558, 1.931, 8.45]], "Si": [[5.538, 7.99, 8.739], [2.085, 5.669, 2.041], [2.005, 2.182, 6.011], [0.553, 6.173, 9.374], [2.229, 0.633, 0.175], [7.913, 6.217, 7.974], [8.887, 9.508, 3.264], [5.132, 6.734, 1.53], [7.996, 5.394, 5.211], [4.98, 4.848, 5.499], [3.273, 3.508, 0.519], [8.239, 2.093, 1.899], [0.084, 0.684, 7.94]], "Ta": [[5.578, 9.793, 3.966], [5.361, 1.608, 6.637]]}}, "structure_relaxed_by_dft": {"cubic_cell_side_angstrom": 9.958, "positions_angstrom": {"Mg": [[3.633, 9.346, 2.084], [7.526, 9.434, 6.432], [5.199, 2.813, 2.87], [2.266, 8.512, 7.973], [2.474, 4.16, 4.241], [1.799, 9.728, 4.832], [7.278, 7.469, 2.897], [8.176, 9.422, 9.917], [5.544, 0.974, 0.297], [8.281, 3.159, 7.357], [0.43, 3.12, 9.764], [3.843, 7.814, 5.896], [8.038, 4.794, 2.225], [7.757, 2.224, 4.583], [1.033, 2.053, 2.638], [5.468, 3.983, 8.72], [0.693, 7.167, 4.753], [2.459, 5.109, 7.659]], "N": [[9.043, 1.259, 3.121], [1.232, 9.93, 9.006], [2.308, 3.965, 1.856], [7.409, 9.156, 4.232]], "O": [[6.732, 7.336, 7.752], [7.173, 3.095, 2.738], [5.379, 8.124, 2.362], [1.917, 8.156, 6.006], [5.518, 9.705, 6.112], [8.54, 6.027, 3.795], [8.376, 3.881, 5.453], [7.579, 1.281, 0.699], [1.636, 5.86, 3.604], [0.205, 8.902, 3.999], [6.397, 5.856, 1.961], [9.512, 2.101, 8.411], [4.759, 2.963, 0.931], [7.355, 4.749, 8.28], [3.744, 9.102, 4.184], [3.74, 9.914, 0.176], [8.878, 9.549, 7.81], [1.891, 0.494, 1.788], [5.226, 6.869, 9.858], [0.557, 4.678, 8.765], [9.308, 3.291, 1.429], [0.88, 6.229, 1.042], [3.51, 6.444, 1.796], [8.505, 8.703, 1.854], [8.98, 6.768, 9.119], [5.702, 1.754, 4.586], [6.368, 5.67, 5.192], [7.389, 1.592, 6.47], [6.292, 9.248, 9.366], [0.883, 1.059, 6.46], [1.977, 2.003, 4.366], [1.925, 3.76, 6.228], [3.879, 5.831, 6.134], [5.33, 3.674, 6.601], [2.282, 2.265, 9.854], [4.419, 4.164, 4.138], [1.747, 6.804, 8.54], [8.661, 6.274, 6.455], [3.439, 1.54, 6.505], [5.158, 0.762, 2.399], [3.572, 4.409, 9.161], [4.216, 8.197, 7.809], [5.587, 1.978, 8.493]], "Si": [[5.517, 8.004, 8.716], [2.068, 5.642, 2.037], [2.032, 2.176, 6.002], [0.562, 6.162, 9.379], [2.264, 0.609, 0.184], [7.927, 6.243, 7.965], [8.857, 9.519, 3.241], [5.105, 6.746, 1.514], [7.986, 5.417, 5.201], [4.978, 4.836, 5.495], [3.28, 3.478, 0.517], [8.222, 2.117, 1.894], [0.131, 0.658, 7.948]], "Ta": [[5.562, 9.841, 4.025], [5.405, 1.635, 6.69]]}}, "run_times": ["a learned potential's quench at 7 K/ps in LAMMPS, 4 melts to a run, 4 runs (399 to 401 atoms): 4,792 to 4,815 s each on 4 vCPUs (AMD EPYC).", "a learned potential's quench of 6 small cells in LAMMPS (80 atoms): 246 s on 4 vCPUs (AMD EPYC).", "r²SCAN relaxation, 6 runs (78 to 81 atoms): 21 to 76 s each on 16 vCPUs (AMD EPYC).", "r²SCAN single point, 6 runs (78 to 81 atoms): 5 to 8 s each on 16 vCPUs (AMD EPYC).", "HSE06 single point, 6 runs (78 to 81 atoms): 26 to 54 s each on 16 vCPUs (AMD EPYC)."]}